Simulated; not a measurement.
{"formula": "Na2LuF6", "space_group": "P1", "property": "band gap", "method": {"name": "HSE06, without phonons or spin–orbit coupling", "program": "dft", "known_error": "We have no test on such magnets, and in our tests on 44 magnetic insulators of 3d metals HSE06 missed the measured gap by 0.7 eV on average."}, "notes": ["Whether the gap is direct is judged in the zone of the magnetic cell, which is 4 times as large as the crystal's primitive cell and folds its bands.", "HSE06 with spin–orbit coupling isn't set up here for magnets.", "Spin–orbit coupling, which is left out, may change this gap.", "The remaining notes are on the crystal's structure and ground state.", "r²SCAN puts Lu's filled 4f levels above fluorine's 2p band, so a fluoride's gap can be too narrow in r²SCAN. In our tests two Lu fluorides' gaps lay 1.2 to 1.3 eV under those with Y in place of Lu, against 0.2 to 0.3 in HSE06.", "r²SCAN can choose the wrong magnetic order, or give one to a crystal that really has none."], "caution": "The crystal's structure or ground state is in some doubt; see the notes after the results.", "values": {"band_gap_eV": 2.44, "gap_type": "indirect, but nearly direct", "least_direct_gap_eV": 2.46, "band_gap_with_spin_orbit_eV": null, "sizes_of_the_largest_moments_within_atomic_spheres_μB": {"F": 0.51}}, "structure": {"cell": {"a": 3.455, "b": 5.719, "c": 6.051, "alpha": 63.51, "beta": 87.04, "gamma": 86.36}, "sites": [["Na", "1a", 0, 0, 0], ["Na", "1a", 0.0267, 0.364, 0.2706], ["Lu", "1a", 0.4929, 0.6259, 0.6581], ["F", "1a", 0.0139, 0.3904, 0.6394], ["F", "1a", 0.4751, 0.6718, 0.2764], ["F", "1a", 0.4953, 0.2779, 0.0091], ["F", "1a", 0.5471, 0.0584, 0.5626], ["F", "1a", 0.9728, 0.9085, 0.4094], ["F", "1a", 0.9874, 0.6837, 0.873]], "relaxed_in": "r²SCAN", "starting_structure": "a guess, made by putting other elements into another crystal's structure, and relaxing or resizing it with learned potentials"}, "ground_state": {"method": "r²SCAN", "program": "dft", "energy_above_hull_meV_per_atom": 44, "band_gap_eV": 0.8, "magnetic_order": "antiferromagnetic", "kind_of_order_is_decided_in_this_method": false}, "notes_on_the_results": {"notes": ["The remaining notes are on the crystal's structure and ground state.", "The crystal's relaxation began in space group P321 with 9 atoms in the primitive cell, and didn't keep that symmetry.", "Against the structure on which the magnetic orders were first compared, the lowest one's relaxation strains the crystal by up to 6.1% and shifts atoms by up to 0.40 Å."]}, "run_times": {"this_property": ["HSE06 single point with band energies (36 atoms, 18 k-points, bands at 6 k-points, spin-polarised): 59 s on 16 vCPUs (AMD EPYC)."]}}